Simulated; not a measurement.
{"material": "I222 Ag₂BaSnSe₄(001) on P4₁2₁2 TeO₂(100)", "family": "junctions of semiconductors and insulators", "design": {"substrate": "TeO2", "film": "Ag2BaSnSe4", "fit": 1}, "method": "One abrupt interface between two stoichiometric slabs in vacuum, at 0 K, with the film strained to the substrate. Indices are on the axes of each space group's standard setting. Each crystal was relaxed beforehand in r²SCAN+rVV10 in VASP. The learned potential PET-MAD ranked its faces and endings, and with D3 chose the arrangement, and but for magnetic metals and some other magnets set the film's thinning and inner displacements and each slab's far face, which DFT holds as they are. r²SCAN+rVV10 in our DFT code (PAW, 480 eV, dipole correction) relaxed up to 6 Å on each side of the interface, and the same atoms of each slab alone, for up to three pairs of endings. The values are those of the pair with the highest work of separation less the cost of its two cuts, which is the potential's less what the bare slabs gain in DFT. Band edges are those of the unstrained bulk crystals in HSE06, plus any spin–orbit shift from r²SCAN in VASP, lined up by the atoms' potentials in each slab's middle, and followed to the interface along any field there.", "check_against_measurements": {"summary": "The valence offsets were compared with published measurements on 103 pairs, whatever face was measured, and the conduction offsets on 40, many of them derived from measured gaps. They were 0.91 and 0.93 eV off (root mean square). Half of the valence offsets were within 0.38 eV, but 19 missed by over 1 eV, and the worst by 3.9 eV. Sorted afterwards, those with a face that is said to be made neutral by a partly filled plane, or with a warning of a field, did no better than predicting no change, and those with a gap of over 6 eV were about 1.2 eV off. The work and the dipole are unchecked. About a fifth of the library was added after this comparison: most of its magnets, ordered alloys and semimetals, every crystal of over 24 atoms, and those with Pr, Nd or a noble gas.", "properties": {"valence offset": {"bar": "missed, with a mean error in a change of 0.92 eV, against a bar of 0.35 and 1.76 for predicting no change", "least_change_taken_as_resolved": "0.95 eV"}, "conduction offset": {"bar": "missed, with a mean error in a change of 0.70 eV, against a bar of 0.35 and 1.42 for predicting no change", "least_change_taken_as_resolved": "0.95 eV"}}}, "warnings": ["Nothing tests how far the two crystals would react in time, or whether this interface could be grown. Other faces, endings or oxygen contents can give very different values."], "caution": "Some of these results are doubtful; see the notes after them.", "substrate": {"formula": "TeO2", "space_group": "P4_12_12", "lattice_lengths_A": [4.776, 4.776, 7.6], "face": "(100)", "cells_in_the_ending": 1, "outer_planes_before_relaxing": "Te, O at 0.5 Å, O₂ at 1.1 Å, O at 1.6 Å (the cut goes through a plane of Te₂, and leaves it partly filled, with Te)", "on_the_relaxed_bare_face": "each element's outermost atom lies at a depth of 0.0 Å for Te and 0.2 Å for O", "hse06_gap_eV": 4.13, "r2scan_rvv10_gap_without_spin_orbit_coupling_eV": 3.46, "spin_orbit_coupling_included": true, "bare_ionisation_energy_eV": 6.54, "bare_electron_affinity_eV": 2.41}, "film": {"formula": "Ag2BaSnSe4", "space_group": "I222", "lattice_lengths_A": [7.139, 7.479, 8.349], "face": "(001)", "cells_in_the_ending": 1, "outer_planes_before_relaxing": "AgSe₂, BaSn at 1.5 Å, AgSe₂ at 3.0 Å", "on_the_relaxed_bare_face": "each element's outermost atom lies at a depth of 0.0 Å for Se, 0.1 Å for Ag, 1.3 Å for Sn and 1.6 Å for Ba", "note": "The lattice lengths are the unstrained crystal's, and the bare levels the strained film's.", "hse06_gap_eV": 0.87, "r2scan_rvv10_gap_without_spin_orbit_coupling_eV": 0.39, "spin_orbit_coupling_included": true, "bare_ionisation_energy_eV": 4.85, "bare_electron_affinity_eV": 3.98}, "fit": "2 cells of Ag₂BaSnSe₄(001) on 3 of TeO₂(100), with [010] along [001], in 108.9 Å² and 240 atoms; the film is strained by +1.6% and +0.4% in the plane and −0.8% along its normal", "values": {"valence_offset_eV": 2.67, "conduction_offset_eV": -0.58, "work_of_separation_J_per_m2": 0.31, "shortest_distance_across_A": 2.38, "interface_dipole_eV": 0.98, "alignment": "straddling (type I), with the lower conduction edge in Ag₂BaSnSe₄ and the higher valence edge in Ag₂BaSnSe₄"}, "standard_errors": {}, "definitions": {"valence_offset_eV": "The film's valence edge less the substrate's.", "conduction_offset_eV": "The film's conduction edge less the substrate's.", "work_of_separation_J_per_m2": "The energy to part the interface into two relaxed slabs, with the film still strained.", "shortest_distance_across_A": "The shortest distance between an atom of the substrate and one of the film.", "interface_dipole_eV": "How far joining raises the film's levels against the substrate's, from where a common vacuum level puts them."}, "search": ["the learned potential PET-MAD, with D3's dispersion, relaxed 32 placings, and has a work of separation of 0.32 J/m² for this one", "TeO₂ ends, before relaxing and in one cell of its face, in Te, O at 0.5 Å, O₂ at 1.1 Å, O at 1.6 Å (the cut goes through a plane of Te₂, and leaves it partly filled, with Te)", "Ag₂BaSnSe₄ ends, before relaxing and in one cell of its face, in AgSe₂, BaSn at 1.5 Å, AgSe₂ at 3.0 Å", "Ag₂BaSnSe₄ is chiral, and the search may have laid it in either hand"], "other_endings": [], "bonding": "shortest distance across 2.38 Å (Ag–O, the film's atom first); contacts within 1.17 times their covalent radii and 0.7 Å of both atoms' shortest: Ag–O 0.9 per nm² at 2.38 Å, Ba–O 0.9 per nm² at 2.65 Å, Se–Te 0.9 per nm² at 2.93 Å, Ba–Te 0.9 per nm² at 3.79 Å", "structure": {"cell_A": [[0.0, 7.6, 0.0], [-14.328, 0.0, 0.0], [0.0, 0.0, 57.6]], "symbols": "Te O O O O Te Te O O O O Te Te O O O O Te Te O O O O Te Te O O O O Te Te O O O O Te Te O O O O Te Te O O O O Te Te O O O O Te Te O O O O Te Te O O O O Te Te O O O O Te Te O O O O Te Te O O O O Te Te O O O O Te Te O O O O Te Te O O O O Te Te O O O O Te Te O O O O Te Te O O O O Te Te O O O O Te Te O O O O Te Te O O O O Te Te O O O O Te Ag Se Se Ba Sn Se Se Ag Ag Se Se Ba Sn Se Se Ag Ag Se Se Ba Sn Se Se Ag Ag Se Se Ba Sn Se Se Ag Ag Se Se Ba Sn Se Se Ag Ag Se Se Ba Sn Se Se Ag Ag Se Se Ba Sn Se Se Ag Ag Se Se Ba Sn Se Se Ag Ag Se Se Ba Sn Se Se Ag Ag Se Se Ba Sn Se Se Ag Ag Se Se Ba Sn Se Se Ag Ag Se Se Ba Sn Se Se Ag", "substrate_atoms": 144, "positions_from_the_learned_potential_A": [[-4.88, 7.51, 6.74], [-6.37, 6.4, 6.91], [-7.9, 4.14, 7.71], [-5.49, 1.51, 7.47], [-8.67, 6.99, 8.3], [-7.31, 5.55, 8.69], [-7.08, 2.03, 8.95], [-5.93, 3.41, 9.53], [-8.83, 5.25, 10.13], [-6.43, 0.58, 10.04], [-8.31, 2.41, 10.59], [-9.44, 3.82, 11.2], [-4.91, 0.01, 11.36], [-6.03, 6.19, 11.91], [-7.82, 4.29, 12.46], [-5.43, 1.41, 12.53], [-8.4, 7.11, 13.03], [-7.27, 5.7, 13.58], [-7.05, 1.9, 13.8], [-5.93, 3.31, 14.35], [-8.9, 5.21, 14.84], [-6.51, 0.49, 14.92], [-8.32, 2.39, 15.42], [-9.44, 3.8, 15.97], [-4.88, 0.0, 16.19], [-6.01, 6.19, 16.73], [-7.82, 4.29, 17.23], [-5.43, 1.41, 17.31], [-8.4, 7.11, 17.81], [-7.27, 5.7, 18.36], [-7.05, 1.9, 18.57], [-5.93, 3.31, 19.12], [-8.9, 5.21, 19.62], [-6.51, 0.49, 19.7], [-8.25, 2.41, 20.27], [-9.39, 3.83, 20.83], [-4.83, 0.01, 20.87], [-5.94, 6.25, 21.61], [-7.91, 4.48, 22.12], [-5.37, 1.46, 21.96], [-8.35, 7.33, 22.56], [-7.23, 5.96, 23.2], [-6.76, 1.82, 23.42], [-5.17, 2.73, 24.11], [-8.99, 5.58, 24.73], [-6.46, 0.24, 24.33], [-7.67, 3.09, 25.01], [-9.34, 3.85, 25.31], [-0.1, 7.51, 6.74], [-1.59, 6.4, 6.91], [-3.12, 4.14, 7.71], [-0.72, 1.51, 7.47], [-3.89, 6.99, 8.3], [-2.53, 5.55, 8.69], [-2.3, 2.03, 8.95], [-1.15, 3.41, 9.53], [-4.05, 5.25, 10.13], [-1.66, 0.58, 10.04], [-3.53, 2.41, 10.59], [-4.66, 3.82, 11.2], [-0.13, 0.01, 11.36], [-1.26, 6.19, 11.91], [-3.04, 4.29, 12.46], [-0.66, 1.41, 12.53], [-3.62, 7.11, 13.03], [-2.5, 5.7, 13.58], [-2.28, 1.9, 13.8], [-1.16, 3.31, 14.35], [-4.12, 5.21, 14.84], [-1.73, 0.49, 14.92], [-3.54, 2.39, 15.42], [-4.67, 3.8, 15.97], [-0.11, 0.0, 16.19], [-1.23, 6.19, 16.73], [-3.04, 4.29, 17.23], [-0.66, 1.41, 17.31], [-3.62, 7.11, 17.81], [-2.5, 5.7, 18.36], [-2.28, 1.9, 18.57], [-1.16, 3.31, 19.12], [-4.12, 5.21, 19.62], [-1.73, 0.49, 19.7], [-3.53, 2.37, 20.22], [-4.65, 3.8, 20.78], [-0.12, 7.6, 20.97], [-1.12, 6.14, 21.59], [-3.02, 4.32, 21.99], [-0.82, 1.38, 22.13], [-3.45, 7.25, 22.47], [-2.55, 5.73, 23.19], [-2.17, 1.68, 23.53], [-0.87, 3.02, 24.16], [-4.29, 5.36, 24.25], [-1.83, 0.24, 24.61], [-3.43, 3.33, 26.2], [-4.97, 4.11, 25.52], [-9.65, 7.51, 6.74], [-11.15, 6.4, 6.91], [-12.68, 4.14, 7.71], [-10.27, 1.51, 7.47], [-13.44, 6.99, 8.3], [-12.09, 5.55, 8.69], [-11.85, 2.03, 8.95], [-10.7, 3.41, 9.53], [-13.6, 5.25, 10.13], [-11.21, 0.58, 10.04], [-13.09, 2.41, 10.59], [-14.21, 3.82, 11.2], [-9.68, 0.01, 11.36], [-10.81, 6.19, 11.91], [-12.6, 4.29, 12.46], [-10.21, 1.41, 12.53], [-13.17, 7.11, 13.03], [-12.05, 5.7, 13.58], [-11.83, 1.9, 13.8], [-10.71, 3.31, 14.35], [-13.67, 5.21, 14.84], [-11.28, 0.49, 14.92], [-13.1, 2.39, 15.42], [-14.22, 3.8, 15.97], [-9.66, 0.0, 16.19], [-10.78, 6.19, 16.73], [-12.6, 4.29, 17.23], [-10.21, 1.41, 17.31], [-13.17, 7.11, 17.81], [-12.05, 5.7, 18.36], [-11.83, 1.9, 18.57], [-10.71, 3.31, 19.12], [-13.67, 5.21, 19.62], [-11.28, 0.49, 19.7], [-13.1, 2.37, 20.28], [-14.21, 3.82, 20.79], [-9.68, 0.02, 20.96], [-10.74, 6.19, 21.6], [-12.6, 4.38, 22.04], [-10.32, 1.44, 22.03], [-13.07, 7.31, 22.57], [-12.11, 5.81, 23.2], [-11.68, 1.87, 23.5], [-10.26, 3.28, 23.74], [-13.87, 5.39, 24.28], [-11.08, 0.59, 24.65], [-12.48, 3.06, 25.22], [-14.1, 3.95, 25.5], [-13.61, 3.44, 50.72], [-8.44, 4.95, 50.86], [-11.62, 1.95, 50.86], [-13.6, 7.24, 49.28], [-10.03, 3.44, 49.55], [-8.59, 1.95, 48.02], [-11.47, 4.93, 48.01], [-13.61, 3.45, 47.81], [-10.03, 7.24, 46.8], [-12.14, 1.14, 46.71], [-7.92, 5.74, 46.71], [-10.02, 3.44, 45.28], [-13.61, 7.24, 45.28], [-12.13, 5.75, 43.84], [-7.92, 1.12, 43.84], [-10.03, 7.24, 43.79], [-13.61, 3.44, 42.63], [-8.55, 4.92, 42.59], [-11.5, 1.96, 42.59], [-13.61, 7.24, 41.14], [-10.03, 3.44, 41.14], [-8.55, 1.95, 39.7], [-11.5, 4.92, 39.7], [-13.61, 3.44, 39.66], [-10.03, 7.24, 38.49], [-12.13, 1.12, 38.45], [-7.92, 5.76, 38.45], [-10.02, 3.44, 37.0], [-13.61, 7.24, 37.0], [-12.13, 5.75, 35.56], [-7.92, 1.12, 35.56], [-10.03, 7.24, 35.52], [-6.44, 3.44, 34.35], [-8.55, 4.92, 34.31], [-11.5, 1.96, 34.31], [-13.61, 7.24, 32.86], [-10.03, 3.44, 32.86], [-8.51, 1.98, 31.45], [-11.52, 4.94, 31.46], [-6.42, 3.51, 31.3], [-9.71, 7.47, 29.59], [-11.98, 0.98, 30.26], [-7.78, 5.68, 30.04], [-10.19, 3.42, 28.96], [-13.48, 7.3, 28.65], [-12.07, 5.66, 27.28], [-8.21, 1.1, 27.48], [-10.09, 7.2, 26.6], [-6.45, 3.44, 50.72], [-1.28, 4.95, 50.86], [-4.45, 1.95, 50.86], [-6.44, 7.24, 49.28], [-2.86, 3.44, 49.55], [-1.42, 1.95, 48.02], [-4.3, 4.93, 48.01], [-6.45, 3.45, 47.81], [-2.86, 7.24, 46.8], [-4.98, 1.14, 46.71], [-0.75, 5.74, 46.71], [-2.86, 3.44, 45.28], [-6.44, 7.24, 45.28], [-4.97, 5.75, 43.84], [-0.76, 1.12, 43.84], [-2.87, 7.24, 43.79], [-6.44, 3.44, 42.63], [-1.39, 4.92, 42.59], [-4.34, 1.96, 42.59], [-6.44, 7.24, 41.14], [-2.86, 3.44, 41.14], [-1.39, 1.95, 39.7], [-4.34, 4.92, 39.7], [-6.45, 3.44, 39.66], [-2.86, 7.24, 38.49], [-4.97, 1.12, 38.45], [-0.76, 5.76, 38.45], [-2.86, 3.44, 37.0], [-6.44, 7.24, 37.0], [-4.97, 5.75, 35.56], [-0.76, 1.12, 35.56], [-2.87, 7.24, 35.52], [-13.61, 3.44, 34.35], [-1.39, 4.92, 34.31], [-4.34, 1.96, 34.31], [-6.44, 7.24, 32.86], [-2.86, 3.44, 32.86], [-1.37, 1.95, 31.42], [-4.29, 4.99, 31.44], [-13.61, 3.44, 31.32], [-2.87, 7.32, 30.05], [-5.03, 1.25, 30.22], [-0.71, 5.83, 30.05], [-2.83, 3.49, 28.76], [-6.41, 7.36, 28.67], [-4.42, 6.23, 27.5], [-0.44, 1.54, 27.48], [-2.51, 0.18, 26.99]], "relaxed_positions_A": [[-4.88, 7.51, 6.74], [-6.37, 6.4, 6.91], [-7.9, 4.14, 7.71], [-5.49, 1.51, 7.47], [-8.67, 6.99, 8.3], [-7.31, 5.55, 8.69], [-7.08, 2.03, 8.95], [-5.93, 3.41, 9.53], [-8.83, 5.25, 10.13], [-6.43, 0.58, 10.04], [-8.31, 2.41, 10.59], [-9.44, 3.82, 11.2], [-4.91, 0.01, 11.36], [-6.03, 6.19, 11.91], [-7.82, 4.29, 12.46], [-5.43, 1.41, 12.53], [-8.4, 7.11, 13.03], [-7.27, 5.7, 13.58], [-7.05, 1.9, 13.8], [-5.93, 3.31, 14.35], [-8.9, 5.21, 14.84], [-6.51, 0.49, 14.92], [-8.32, 2.39, 15.42], [-9.44, 3.8, 15.97], [-4.88, 0.0, 16.19], [-6.01, 6.19, 16.73], [-7.82, 4.29, 17.23], [-5.43, 1.41, 17.31], [-8.4, 7.11, 17.81], [-7.27, 5.7, 18.36], [-7.05, 1.9, 18.57], [-5.93, 3.31, 19.12], [-8.9, 5.21, 19.62], [-6.51, 0.49, 19.7], [-8.26, 2.42, 20.26], [-9.38, 3.84, 20.82], [-4.83, -0.01, 20.87], [-5.95, 6.24, 21.59], [-7.9, 4.46, 22.11], [-5.36, 1.44, 21.95], [-8.37, 7.27, 22.54], [-7.23, 5.94, 23.18], [-6.77, 1.8, 23.39], [-5.2, 2.7, 24.09], [-8.95, 5.54, 24.74], [-6.48, 0.22, 24.29], [-7.71, 3.03, 24.97], [-9.35, 3.82, 25.3], [-0.1, 7.51, 6.74], [-1.59, 6.4, 6.91], [-3.12, 4.14, 7.71], [-0.72, 1.51, 7.47], [-3.89, 6.99, 8.3], [-2.53, 5.55, 8.69], [-2.3, 2.03, 8.95], [-1.15, 3.41, 9.53], [-4.05, 5.25, 10.13], [-1.66, 0.58, 10.04], [-3.53, 2.41, 10.59], [-4.66, 3.82, 11.2], [-0.13, 0.01, 11.36], [-1.26, 6.19, 11.91], [-3.04, 4.29, 12.46], [-0.66, 1.41, 12.53], [-3.62, 7.11, 13.03], [-2.5, 5.7, 13.58], [-2.28, 1.9, 13.8], [-1.16, 3.31, 14.35], [-4.12, 5.21, 14.84], [-1.73, 0.49, 14.92], [-3.54, 2.39, 15.42], [-4.67, 3.8, 15.97], [-0.11, 0.0, 16.19], [-1.23, 6.19, 16.73], [-3.04, 4.29, 17.23], [-0.66, 1.41, 17.31], [-3.62, 7.11, 17.81], [-2.5, 5.7, 18.36], [-2.28, 1.9, 18.57], [-1.16, 3.31, 19.12], [-4.12, 5.21, 19.62], [-1.73, 0.49, 19.7], [-3.53, 2.37, 20.21], [-4.64, 3.79, 20.77], [-0.11, 7.6, 20.96], [-1.13, 6.15, 21.58], [-3.0, 4.31, 21.97], [-0.8, 1.38, 22.12], [-3.48, 7.21, 22.46], [-2.56, 5.72, 23.17], [-2.14, 1.68, 23.53], [-0.9, 3.03, 24.17], [-4.28, 5.3, 24.2], [-1.8, 0.26, 24.6], [-3.48, 3.31, 26.19], [-5.0, 4.1, 25.49], [-9.65, 7.51, 6.74], [-11.15, 6.4, 6.91], [-12.68, 4.14, 7.71], [-10.27, 1.51, 7.47], [-13.44, 6.99, 8.3], [-12.09, 5.55, 8.69], [-11.85, 2.03, 8.95], [-10.7, 3.41, 9.53], [-13.6, 5.25, 10.13], [-11.21, 0.58, 10.04], [-13.09, 2.41, 10.59], [-14.21, 3.82, 11.2], [-9.68, 0.01, 11.36], [-10.81, 6.19, 11.91], [-12.6, 4.29, 12.46], [-10.21, 1.41, 12.53], [-13.17, 7.11, 13.03], [-12.05, 5.7, 13.58], [-11.83, 1.9, 13.8], [-10.71, 3.31, 14.35], [-13.67, 5.21, 14.84], [-11.28, 0.49, 14.92], [-13.1, 2.39, 15.42], [-14.22, 3.8, 15.97], [-9.66, 0.0, 16.19], [-10.78, 6.19, 16.73], [-12.6, 4.29, 17.23], [-10.21, 1.41, 17.31], [-13.17, 7.11, 17.81], [-12.05, 5.7, 18.36], [-11.83, 1.9, 18.57], [-10.71, 3.31, 19.12], [-13.67, 5.21, 19.62], [-11.28, 0.49, 19.7], [-13.11, 2.37, 20.26], [-14.2, 3.82, 20.78], [-9.68, 0.01, 20.95], [-10.74, 6.19, 21.58], [-12.59, 4.37, 22.02], [-10.3, 1.43, 22.04], [-13.07, 7.3, 22.55], [-12.11, 5.79, 23.17], [-11.68, 1.87, 23.48], [-10.29, 3.3, 23.72], [-13.85, 5.35, 24.23], [-11.07, 0.61, 24.64], [-12.5, 3.03, 25.2], [-14.08, 3.96, 25.5], [-13.63, 3.45, 50.72], [-8.46, 4.95, 50.86], [-11.64, 1.96, 50.87], [-13.62, 7.25, 49.28], [-10.04, 3.45, 49.55], [-8.6, 1.95, 48.02], [-11.48, 4.94, 48.02], [-13.63, 3.46, 47.81], [-10.05, 7.25, 46.81], [-12.16, 1.15, 46.71], [-7.94, 5.75, 46.72], [-10.04, 3.45, 45.29], [-13.63, 7.25, 45.29], [-12.15, 5.76, 43.84], [-7.94, 1.13, 43.84], [-10.05, 7.25, 43.8], [-13.63, 3.45, 42.63], [-8.57, 4.93, 42.59], [-11.52, 1.96, 42.59], [-13.62, 7.25, 41.15], [-10.04, 3.45, 41.15], [-8.57, 1.96, 39.7], [-11.52, 4.93, 39.7], [-13.63, 3.45, 39.66], [-10.04, 7.25, 38.49], [-12.15, 1.13, 38.45], [-7.94, 5.76, 38.45], [-10.04, 3.45, 37.01], [-13.63, 7.25, 37.01], [-12.15, 5.76, 35.56], [-7.94, 1.13, 35.56], [-10.05, 7.25, 35.52], [-6.46, 3.45, 34.35], [-8.57, 4.93, 34.31], [-11.52, 1.96, 34.32], [-13.62, 7.25, 32.87], [-10.04, 3.45, 32.87], [-8.52, 2.0, 31.44], [-11.55, 4.94, 31.46], [-6.43, 3.52, 31.37], [-9.73, 7.43, 29.54], [-11.96, 0.95, 30.22], [-7.79, 5.67, 29.94], [-10.2, 3.43, 28.97], [-13.5, 7.31, 28.63], [-12.1, 5.66, 27.24], [-8.24, 1.13, 27.44], [-10.12, 7.22, 26.57], [-6.47, 3.45, 50.72], [-1.3, 4.95, 50.86], [-4.47, 1.96, 50.87], [-6.46, 7.25, 49.28], [-2.88, 3.45, 49.55], [-1.44, 1.95, 48.02], [-4.32, 4.94, 48.02], [-6.47, 3.46, 47.81], [-2.88, 7.25, 46.81], [-4.99, 1.15, 46.71], [-0.77, 5.75, 46.72], [-2.88, 3.45, 45.29], [-6.46, 7.25, 45.29], [-4.99, 5.76, 43.84], [-0.77, 1.13, 43.84], [-2.88, 7.25, 43.8], [-6.46, 3.45, 42.63], [-1.4, 4.93, 42.59], [-4.36, 1.96, 42.59], [-6.46, 7.25, 41.15], [-2.88, 3.45, 41.15], [-1.41, 1.96, 39.7], [-4.36, 4.93, 39.7], [-6.47, 3.45, 39.66], [-2.88, 7.25, 38.49], [-4.99, 1.13, 38.45], [-0.78, 5.76, 38.45], [-2.88, 3.45, 37.01], [-6.46, 7.25, 37.01], [-4.99, 5.76, 35.56], [-0.77, 1.13, 35.56], [-2.88, 7.25, 35.52], [-13.63, 3.45, 34.35], [-1.4, 4.93, 34.31], [-4.36, 1.96, 34.32], [-6.46, 7.25, 32.87], [-2.88, 3.45, 32.87], [-1.39, 1.98, 31.41], [-4.3, 4.99, 31.44], [-13.63, 3.45, 31.37], [-2.9, 7.32, 29.98], [-5.04, 1.24, 30.17], [-0.75, 5.86, 30.0], [-2.87, 3.49, 28.76], [-6.44, 7.38, 28.63], [-4.48, 6.25, 27.42], [-0.47, 1.55, 27.45], [-2.55, 0.2, 26.97]], "largest_force_eV_per_A": 0.069}, "notes_on_the_results": {"warnings": ["TeO₂'s bare levels, and so the dipole, are those of its partly filled plane, and may be far from a real surface's. So may the line-up, where the crystals hardly bond.", "The joined cell has rearranged, moving an atom of O in TeO₂ by 1.5 Å, and another search could end elsewhere.", "The crystals have begun to react or mix, and the values include that. These atoms have lost at least half of their shortest bonds to their own crystal, and are bonded to the other: 1 O of TeO₂ (from Te to Ba)."]}, "run_times": ["structure search with the learned potential PET-MAD and D3 (240 atoms): 888 s on 16 vCPUs (AMD EPYC).", "r²SCAN+rVV10 potentials and edges of a bulk crystal in our DFT code, 2 runs (8 to 12 atoms): 5 to 8 s each on 16 vCPUs (AMD EPYC).", "HSE06 band edges of a bulk crystal in our DFT code, 2 runs (8 to 12 atoms): 10 to 16 s each on 16 vCPUs (AMD EPYC).", "r²SCAN+rVV10 relaxation of a slab in our DFT code, 3 runs (96 to 240 atoms): 85 to 1,052 s each on 16 vCPUs (AMD EPYC, Intel Xeon).", "r²SCAN+rVV10 single point of a slab in our DFT code, 3 runs (96 to 240 atoms): 156 to 1,284 s each on 16 vCPUs (Intel Xeon)."]}